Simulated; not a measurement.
{"material": "Pnma GdGaO₃(100) on Ia-3 Ho₂O₃(110)", "family": "junctions of semiconductors and insulators", "design": {"substrate": "Ho2O3", "film": "GdGaO3", "fit": 1}, "method": "One abrupt interface between two stoichiometric slabs in vacuum, at 0 K, with the film strained to the substrate. Indices are on the axes of each space group's standard setting. Each crystal was relaxed beforehand in r²SCAN+rVV10 in VASP. The learned potential PET-MAD ranked its faces and endings, and with D3 chose the arrangement, and but for magnetic metals and some other magnets set the film's thinning and inner displacements and each slab's far face, which DFT holds as they are. r²SCAN+rVV10 in our DFT code (PAW, 480 eV, dipole correction) relaxed up to 6 Å on each side of the interface, and the same atoms of each slab alone, for up to three pairs of endings. The values are those of the pair with the highest work of separation less the cost of its two cuts, which is the potential's less what the bare slabs gain in DFT. Band edges are those of the unstrained bulk crystals in HSE06, plus any spin–orbit shift from r²SCAN in VASP, lined up by the atoms' potentials in each slab's middle, and followed to the interface along any field there.", "check_against_measurements": {"summary": "The valence offsets were compared with published measurements on 103 pairs, whatever face was measured, and the conduction offsets on 40, many of them derived from measured gaps. They were 0.91 and 0.93 eV off (root mean square). Half of the valence offsets were within 0.38 eV, but 19 missed by over 1 eV, and the worst by 3.9 eV. Sorted afterwards, those with a face that is said to be made neutral by a partly filled plane, or with a warning of a field, did no better than predicting no change, and those with a gap of over 6 eV were about 1.2 eV off. The work and the dipole are unchecked. About a fifth of the library was added after this comparison: most of its magnets, ordered alloys and semimetals, every crystal of over 24 atoms, and those with Pr, Nd or a noble gas.", "properties": {"valence offset": {"bar": "missed, with a mean error in a change of 0.92 eV, against a bar of 0.35 and 1.76 for predicting no change", "least_change_taken_as_resolved": "0.95 eV"}, "conduction offset": {"bar": "missed, with a mean error in a change of 0.70 eV, against a bar of 0.35 and 1.42 for predicting no change", "least_change_taken_as_resolved": "0.95 eV"}}}, "known_limit": "Where our DFT code holds a lanthanide's 4f shell in the core, it uses pslibrary's PAW files with an added f projector. That projector was set by agreement with VASP, so a repeat in VASP isn't wholly independent.", "warnings": ["The 4f electrons of Gd and Ho are held in the core, as for a trivalent atom, by pslibrary's PAW files with an added f projector that was set by agreement with VASP.", "Only those faces of Ho₂O₃ that have small cells were tried, so it may have one of lower energy.", "Nothing tests how far the two crystals would react in time, or whether this interface could be grown. Other faces, endings or oxygen contents can give very different values."], "substrate": {"formula": "Ho2O3", "space_group": "Ia-3", "lattice_lengths_A": [10.5, 10.5, 10.5], "face": "(110)", "cells_in_the_ending": 1, "outer_planes_before_relaxing": "HoO₃, Ho₃O₂ at 0.4 Å, O at 0.6 Å, Ho₃O₃ at 2.1 Å", "on_the_relaxed_bare_face": "each element's outermost atom lies at a depth of 0.0 Å for O and 0.2 Å for Ho", "hse06_gap_eV": 5.54, "r2scan_rvv10_gap_without_spin_orbit_coupling_eV": 4.48, "spin_orbit_coupling_included": true, "bare_ionisation_energy_eV": 6.11, "bare_electron_affinity_eV": 0.57}, "film": {"formula": "GdGaO3", "space_group": "Pnma", "lattice_lengths_A": [5.528, 7.578, 5.285], "face": "(100)", "cells_in_the_ending": 1, "outer_planes_before_relaxing": "O₂, GdO at 0.8 Å, Ga₂O at 1.2 Å, Gd at 1.5 Å", "on_the_relaxed_bare_face": "each element's outermost atom lies at a depth of 0.0 Å for O, 0.6 Å for Gd and 1.0 Å for Ga", "note": "The lattice lengths are the unstrained crystal's, and the bare levels the strained film's.", "hse06_gap_eV": 5.82, "r2scan_rvv10_gap_without_spin_orbit_coupling_eV": 4.77, "spin_orbit_coupling_included": true, "bare_ionisation_energy_eV": 7.77, "bare_electron_affinity_eV": 1.94}, "fit": "2 cells of GdGaO₃(100) on 1 of Ho₂O₃(110), with [01-1] along [1-1-1], in 78.0 Å² and 240 atoms; the film is strained by −0.7% and −2.0% in the plane and +1.5% along its normal", "values": {"valence_offset_eV": -0.77, "conduction_offset_eV": -0.48, "work_of_separation_J_per_m2": 1.85, "shortest_distance_across_A": 2.19, "interface_dipole_eV": 0.89, "alignment": "staggered (type II), with the lower conduction edge in GdGaO₃ and the higher valence edge in Ho₂O₃"}, "standard_errors": {}, "definitions": {"valence_offset_eV": "The film's valence edge less the substrate's.", "conduction_offset_eV": "The film's conduction edge less the substrate's.", "work_of_separation_J_per_m2": "The energy to part the interface into two relaxed slabs, with the film still strained.", "shortest_distance_across_A": "The shortest distance between an atom of the substrate and one of the film.", "interface_dipole_eV": "How far joining raises the film's levels against the substrate's, from where a common vacuum level puts them."}, "search": ["the learned potential PET-MAD, with D3's dispersion, relaxed 32 placings of 2 pairs of endings, and has a work of separation of 1.83 J/m² for this one", "Ho₂O₃ ends, before relaxing and in one cell of its face, in HoO₃, Ho₃O₂ at 0.4 Å, O at 0.6 Å, Ho₃O₃ at 2.1 Å", "GdGaO₃ ends, before relaxing and in one cell of its face, in O₂, GdO at 0.8 Å, Ga₂O at 1.2 Å, Gd at 1.5 Å", "the potential has no spin, and was given Y in place of Ho and Y in place of Gd"], "other_endings": ["in the same DFT with Ho₂O₃ ending in Ho₃O₃, HoO₃ at 0.4 Å, HoO₃ at 1.9 Å, Ho₃O₂ at 2.2 Å, which ranks 0.07 J/m² behind: valence offset −1.13 eV, conduction offset −0.84 eV, dipole +0.73 eV and work of separation 1.79 J/m², with a bare ionisation energy of 5.90 eV for Ho₂O₃ and O–Ho nearest across (its joined cell's furthest atom, of O, moved 0.46 Å)"], "bonding": "shortest distance across 2.19 Å (O–Ho, the film's atom first); contacts within 1.17 times their covalent radii and 0.7 Å of both atoms' shortest: O–Ho 5.1 per nm² at 2.19–2.26 Å, Gd–O 3.8 per nm² at 2.25–2.40 Å", "structure": {"cell_A": [[9.093, 0.0, 0.0], [-3.031, 8.573, 0.0], [0.0, 0.0, 51.2]], "symbols": "Ho O O O Ho Ho O O O Ho O Ho O O Ho Ho O O Ho O Ho O O O Ho Ho O O O Ho O Ho O O Ho Ho O O Ho O Ho O O O Ho Ho O O O Ho O Ho O O Ho Ho O O Ho O Ho O O O Ho Ho O O O Ho O Ho O O Ho Ho O O Ho O Ho O O O Ho Ho O O O Ho O Ho O O Ho Ho O O Ho O O O Gd O Ga Ga O Gd O O O O Gd O Ga Ga O Gd O O O O Gd O Ga Ga O Gd O O O O Gd O Ga Ga O Gd O O O O Gd O Ga Ga O Gd O O O O Gd O Ga Ga O Gd O O O O Gd O Ga Ga O Gd O O O O Gd O Ga Ga O Gd O O O O Gd O Ga Ga O Gd O O O O Gd O Ga Ga O Gd O O O O Gd O Ga Ga O Gd O O O O Gd O Ga Ga O Gd O O O O Gd O Ga Ga O Gd O O O O Gd O Ga Ga O Gd O O", "substrate_atoms": 100, "positions_from_the_learned_potential_A": [[1.71, 5.08, 6.79], [5.37, 7.93, 6.76], [5.11, 0.79, 6.76], [3.89, 5.1, 6.83], [4.33, 2.9, 7.0], [-1.73, 7.22, 7.02], [6.44, 3.25, 7.16], [2.01, 3.03, 7.09], [-0.45, 5.47, 6.96], [7.25, 1.17, 7.18], [-0.76, 8.49, 8.41], [4.36, 6.54, 8.39], [2.01, 6.33, 8.53], [-0.49, 2.25, 8.69], [-1.49, 4.25, 8.65], [1.49, 8.55, 8.72], [6.55, 6.29, 8.8], [4.0, 2.17, 9.04], [1.67, 2.01, 9.01], [6.75, 0.08, 9.05], [-1.33, 7.34, 10.42], [6.54, 3.22, 10.47], [4.04, 5.57, 10.45], [-0.47, 5.22, 10.56], [1.72, 5.64, 10.65], [7.75, 1.35, 10.64], [2.03, 3.44, 10.73], [0.83, 7.78, 10.8], [0.84, 0.79, 10.81], [4.36, 3.36, 10.88], [3.88, 8.57, 12.2], [7.38, 4.43, 12.28], [-2.31, 6.67, 12.29], [3.75, 1.82, 12.43], [4.55, 6.43, 12.52], [1.52, 2.14, 12.52], [-0.72, 2.46, 12.61], [2.31, 6.19, 12.75], [1.71, 8.43, 12.76], [5.21, 4.29, 12.84], [7.77, 0.93, 14.14], [2.18, 3.49, 14.21], [-0.85, 5.08, 14.22], [0.99, 0.85, 14.3], [-1.71, 7.22, 14.38], [4.35, 2.94, 14.38], [0.47, 7.65, 14.45], [5.07, 7.32, 14.53], [5.59, 1.08, 14.54], [1.32, 5.5, 14.62], [5.34, 4.2, 15.91], [1.32, 2.28, 15.99], [8.1, 2.1, 16.0], [2.56, 6.57, 16.15], [4.55, -0.0, 16.23], [-1.52, 4.29, 16.23], [3.5, 2.0, 16.32], [-2.04, 6.47, 16.47], [4.74, 6.29, 16.47], [0.72, 4.37, 16.55], [4.74, 3.08, 17.85], [0.47, 7.5, 17.92], [0.99, 1.25, 17.93], [5.59, 0.93, 18.01], [7.77, 1.35, 18.09], [1.71, 5.64, 18.09], [5.07, 7.73, 18.17], [6.91, 3.5, 18.25], [3.88, 5.08, 18.26], [-1.71, 7.64, 18.33], [0.82, 4.28, 19.63], [4.35, 0.15, 19.75], [3.78, 2.39, 19.76], [6.79, 6.12, 19.9], [1.51, 2.15, 19.96], [4.57, 6.42, 19.99], [2.33, 6.77, 20.03], [8.34, 1.88, 20.21], [-1.34, 4.13, 20.2], [-0.86, 8.57, 20.31], [1.74, 5.26, 21.59], [5.21, 7.73, 21.77], [5.17, 0.82, 21.74], [4.05, 5.13, 21.75], [4.35, 2.94, 21.92], [-1.71, 7.23, 21.93], [6.52, 3.37, 21.96], [2.08, 3.06, 21.95], [-0.47, 5.37, 22.01], [7.38, 1.18, 22.16], [-0.74, 8.52, 23.38], [4.29, 6.58, 23.52], [2.08, 6.44, 23.34], [-0.41, 2.34, 23.4], [-1.41, 4.25, 23.6], [1.48, 8.48, 23.69], [6.51, 6.14, 23.99], [3.93, 2.26, 24.18], [1.65, 1.95, 23.75], [6.78, 0.1, 24.14], [5.54, 1.74, 44.44], [2.76, 3.71, 44.44], [3.72, 8.54, 43.84], [2.45, 0.32, 43.86], [0.64, 0.76, 43.47], [0.44, 7.34, 43.47], [8.02, 1.77, 43.51], [3.66, 2.03, 43.3], [1.83, 8.42, 42.47], [4.24, 6.72, 42.48], [5.79, 2.49, 41.78], [3.38, 4.2, 41.78], [2.21, 6.41, 41.18], [3.31, 1.54, 41.01], [2.14, 3.06, 40.79], [5.13, 0.94, 40.79], [6.99, 0.31, 40.64], [5.11, 4.08, 40.35], [1.54, 7.98, 39.65], [3.91, 6.31, 39.65], [5.42, 2.0, 39.09], [3.07, 3.68, 39.1], [3.58, 8.36, 38.37], [2.45, 0.34, 38.16], [0.61, 0.94, 37.98], [0.61, 7.37, 37.98], [7.87, 1.55, 37.8], [3.7, 2.1, 37.59], [1.87, 8.45, 36.87], [4.22, 6.77, 36.86], [5.74, 2.49, 36.29], [3.39, 4.17, 36.29], [2.19, 6.38, 35.56], [3.32, 1.54, 35.35], [2.13, 3.08, 35.17], [5.16, 0.94, 35.17], [7.0, 0.34, 34.99], [5.1, 4.07, 34.78], [1.55, 7.97, 34.05], [3.9, 6.29, 34.06], [5.42, 2.0, 33.48], [3.07, 3.68, 33.49], [3.58, 8.36, 32.75], [2.45, 0.34, 32.54], [0.61, 0.94, 32.37], [0.61, 7.37, 32.37], [7.87, 1.55, 32.19], [3.7, 2.1, 31.97], [1.87, 8.45, 31.25], [4.22, 6.77, 31.24], [5.78, 2.46, 30.65], [3.38, 4.13, 30.7], [2.2, 6.4, 30.02], [3.35, 1.59, 29.72], [2.13, 3.11, 29.59], [5.2, 0.91, 29.49], [7.0, 0.31, 29.26], [5.1, 4.07, 29.19], [1.37, 7.93, 28.65], [3.93, 6.15, 28.61], [5.49, 1.97, 27.78], [3.04, 3.69, 27.86], [3.75, 8.54, 26.45], [2.34, 0.22, 26.91], [0.63, 1.09, 26.95], [0.73, 7.34, 27.0], [8.0, 1.73, 26.5], [3.69, 2.02, 26.38], [1.63, 8.55, 25.91], [4.36, 6.52, 25.79], [-0.52, 6.03, 44.44], [5.79, 8.0, 44.44], [0.69, 4.25, 43.84], [5.48, 4.6, 43.86], [3.68, 5.05, 43.47], [6.5, 3.05, 43.47], [1.96, 6.05, 43.51], [6.69, 6.32, 43.3], [-1.2, 4.14, 42.47], [1.21, 2.44, 42.48], [-0.27, 6.77, 41.78], [-2.68, 8.49, 41.78], [8.27, 2.12, 41.18], [6.34, 5.83, 41.01], [5.17, 7.35, 40.79], [-0.93, 5.22, 40.79], [0.93, 4.59, 40.64], [-0.95, 8.37, 40.35], [7.6, 3.69, 39.65], [0.88, 2.02, 39.65], [-0.65, 6.29, 39.09], [6.1, 7.97, 39.1], [0.55, 4.07, 38.37], [5.48, 4.62, 38.16], [3.64, 5.23, 37.98], [6.68, 3.08, 37.98], [1.81, 5.83, 37.8], [6.74, 6.38, 37.59], [-1.16, 4.17, 36.87], [1.19, 2.49, 36.86], [-0.32, 6.77, 36.29], [-2.67, 8.45, 36.29], [8.25, 2.09, 35.56], [6.35, 5.83, 35.35], [5.16, 7.37, 35.17], [-0.9, 5.23, 35.17], [0.94, 4.62, 34.99], [-0.96, 8.36, 34.78], [7.61, 3.68, 34.05], [0.87, 2.0, 34.06], [-0.65, 6.29, 33.48], [6.1, 7.97, 33.49], [0.55, 4.07, 32.75], [5.48, 4.62, 32.54], [3.64, 5.23, 32.37], [6.68, 3.08, 32.37], [1.81, 5.83, 32.19], [6.74, 6.38, 31.97], [-1.16, 4.17, 31.25], [1.19, 2.49, 31.24], [-0.33, 6.77, 30.7], [-2.71, 8.46, 30.64], [8.2, 2.04, 30.0], [6.36, 5.88, 29.71], [5.13, 7.4, 29.46], [-0.89, 5.25, 29.57], [0.95, 4.65, 29.36], [-0.95, 8.36, 29.19], [7.58, 3.69, 28.58], [0.87, 1.99, 28.59], [-0.68, 6.28, 27.81], [5.99, 7.98, 27.65], [0.56, 4.09, 27.16], [5.39, 4.41, 26.86], [3.53, 5.35, 26.97], [6.83, 3.14, 26.94], [1.75, 5.8, 26.56], [6.6, 6.22, 26.24], [-1.24, 4.36, 25.83], [1.48, 2.48, 25.89]], "relaxed_positions_A": [[1.71, 5.08, 6.79], [5.37, 7.93, 6.76], [5.11, 0.79, 6.76], [3.89, 5.1, 6.83], [4.33, 2.9, 7.0], [-1.73, 7.22, 7.02], [6.44, 3.25, 7.16], [2.01, 3.03, 7.09], [-0.45, 5.47, 6.96], [7.25, 1.17, 7.18], [-0.76, 8.49, 8.41], [4.36, 6.54, 8.39], [2.01, 6.33, 8.53], [-0.49, 2.25, 8.69], [-1.49, 4.25, 8.65], [1.49, 8.55, 8.72], [6.55, 6.29, 8.8], [4.0, 2.17, 9.04], [1.67, 2.01, 9.01], [6.75, 0.08, 9.05], [-1.33, 7.34, 10.42], [6.54, 3.22, 10.47], [4.04, 5.57, 10.45], [-0.47, 5.22, 10.56], [1.72, 5.64, 10.65], [7.75, 1.35, 10.64], [2.03, 3.44, 10.73], [0.83, 7.78, 10.8], [0.84, 0.79, 10.81], [4.36, 3.36, 10.88], [3.88, 8.57, 12.2], [7.38, 4.43, 12.28], [-2.31, 6.67, 12.29], [3.75, 1.82, 12.43], [4.55, 6.43, 12.52], [1.52, 2.14, 12.52], [-0.72, 2.46, 12.61], [2.31, 6.19, 12.75], [1.71, 8.43, 12.76], [5.21, 4.29, 12.84], [7.77, 0.93, 14.14], [2.18, 3.49, 14.21], [-0.85, 5.08, 14.22], [0.99, 0.85, 14.3], [-1.71, 7.22, 14.38], [4.35, 2.94, 14.38], [0.47, 7.65, 14.45], [5.07, 7.32, 14.53], [5.59, 1.08, 14.54], [1.32, 5.5, 14.62], [5.34, 4.2, 15.91], [1.32, 2.28, 15.99], [8.1, 2.1, 16.0], [2.56, 6.57, 16.15], [4.55, 0.0, 16.23], [-1.52, 4.29, 16.23], [3.5, 2.0, 16.32], [-2.04, 6.47, 16.47], [4.74, 6.29, 16.47], [0.72, 4.37, 16.55], [4.74, 3.08, 17.85], [0.47, 7.5, 17.92], [0.99, 1.25, 17.93], [5.59, 0.93, 18.01], [7.77, 1.35, 18.09], [1.71, 5.64, 18.09], [5.07, 7.73, 18.17], [6.91, 3.5, 18.25], [3.88, 5.08, 18.26], [-1.71, 7.64, 18.33], [0.83, 4.28, 19.6], [4.34, 0.15, 19.71], [3.76, 2.38, 19.72], [6.79, 6.11, 19.87], [1.51, 2.14, 19.92], [4.57, 6.42, 19.95], [2.33, 6.77, 20.0], [8.36, 1.89, 20.17], [-1.32, 4.13, 20.16], [-0.87, 8.57, 20.28], [1.76, 5.25, 21.53], [5.22, 7.75, 21.71], [5.18, 0.83, 21.67], [4.05, 5.13, 21.7], [4.35, 2.95, 21.85], [-1.71, 7.21, 21.87], [6.52, 3.37, 21.89], [2.09, 3.06, 21.89], [-0.45, 5.37, 21.96], [7.38, 1.18, 22.09], [-0.72, 8.52, 23.29], [4.29, 6.61, 23.43], [2.09, 6.47, 23.25], [-0.4, 2.35, 23.31], [-1.42, 4.24, 23.5], [1.5, 8.5, 23.58], [6.51, 6.14, 23.87], [3.92, 2.27, 24.05], [1.65, 1.93, 23.65], [6.78, 0.11, 24.06], [5.53, 1.73, 44.38], [2.75, 3.7, 44.38], [3.7, 8.53, 43.78], [2.44, 0.3, 43.81], [0.63, 0.75, 43.41], [0.43, 7.32, 43.41], [8.01, 1.75, 43.45], [3.65, 2.02, 43.25], [1.82, 8.41, 42.42], [4.23, 6.71, 42.42], [5.78, 2.47, 41.72], [3.37, 4.19, 41.72], [2.2, 6.4, 41.13], [3.3, 1.53, 40.95], [2.13, 3.05, 40.73], [5.12, 0.92, 40.73], [6.98, 0.3, 40.59], [5.1, 4.07, 40.29], [1.52, 7.96, 39.59], [3.9, 6.3, 39.59], [5.4, 1.99, 39.04], [3.06, 3.67, 39.04], [3.57, 8.35, 38.31], [2.44, 0.32, 38.1], [0.6, 0.93, 37.92], [0.6, 7.36, 37.92], [7.86, 1.53, 37.74], [3.69, 2.08, 37.53], [1.86, 8.44, 36.81], [4.21, 6.76, 36.8], [5.73, 2.47, 36.24], [3.38, 4.15, 36.23], [2.18, 6.37, 35.51], [3.31, 1.53, 35.3], [2.12, 3.07, 35.12], [5.15, 0.93, 35.12], [6.99, 0.32, 34.94], [5.09, 4.06, 34.73], [1.54, 7.95, 34.0], [3.89, 6.28, 34.0], [5.4, 1.99, 33.42], [3.06, 3.67, 33.43], [3.57, 8.35, 32.7], [2.44, 0.32, 32.49], [0.6, 0.93, 32.31], [0.6, 7.36, 32.31], [7.86, 1.53, 32.13], [3.69, 2.08, 31.92], [1.86, 8.44, 31.2], [4.21, 6.76, 31.19], [5.78, 2.44, 30.6], [3.36, 4.14, 30.63], [2.2, 6.39, 29.94], [3.36, 1.6, 29.63], [2.12, 3.1, 29.53], [5.19, 0.91, 29.43], [6.97, 0.28, 29.21], [5.09, 4.06, 29.11], [1.38, 7.96, 28.53], [3.95, 6.17, 28.5], [5.5, 1.97, 27.72], [3.01, 3.71, 27.79], [3.71, 8.49, 26.45], [2.31, 0.19, 26.78], [0.62, 1.08, 26.85], [0.71, 7.34, 26.89], [7.98, 1.71, 26.45], [3.69, 2.03, 26.28], [1.6, 8.56, 25.79], [4.37, 6.51, 25.68], [-0.53, 6.02, 44.38], [5.78, 7.98, 44.38], [0.67, 4.24, 43.78], [5.47, 4.59, 43.81], [3.66, 5.03, 43.41], [6.49, 3.04, 43.41], [1.95, 6.04, 43.45], [6.68, 6.31, 43.25], [-1.21, 4.12, 42.42], [1.19, 2.42, 42.42], [-0.28, 6.76, 41.72], [-2.69, 8.47, 41.72], [8.26, 2.11, 41.13], [6.33, 5.82, 40.95], [5.16, 7.33, 40.73], [-0.94, 5.21, 40.73], [0.91, 4.58, 40.59], [-0.96, 8.35, 40.29], [7.59, 3.68, 39.59], [0.87, 2.01, 39.59], [-0.66, 6.27, 39.04], [6.09, 7.95, 39.04], [0.54, 4.06, 38.31], [5.47, 4.61, 38.1], [3.63, 5.21, 37.92], [6.66, 3.07, 37.92], [1.79, 5.82, 37.74], [6.72, 6.37, 37.53], [-1.17, 4.15, 36.81], [1.18, 2.47, 36.8], [-0.34, 6.76, 36.24], [-2.69, 8.44, 36.23], [8.24, 2.08, 35.51], [6.34, 5.82, 35.3], [5.15, 7.36, 35.12], [-0.91, 5.21, 35.12], [0.93, 4.61, 34.94], [-0.97, 8.35, 34.73], [7.6, 3.67, 34.0], [0.86, 1.99, 34.0], [-0.66, 6.27, 33.42], [6.09, 7.95, 33.43], [0.54, 4.06, 32.7], [5.47, 4.61, 32.49], [3.63, 5.21, 32.31], [6.66, 3.07, 32.31], [1.79, 5.82, 32.13], [6.72, 6.37, 31.92], [-1.17, 4.15, 31.2], [1.18, 2.47, 31.19], [-0.32, 6.75, 30.63], [-2.73, 8.45, 30.59], [8.2, 2.04, 29.92], [6.37, 5.89, 29.63], [5.13, 7.39, 29.4], [-0.89, 5.24, 29.51], [0.92, 4.61, 29.31], [-0.97, 8.35, 29.11], [7.56, 3.71, 28.48], [0.89, 1.98, 28.49], [-0.65, 6.26, 27.73], [5.99, 7.99, 27.62], [0.56, 4.09, 27.08], [5.36, 4.37, 26.73], [3.55, 5.33, 26.87], [6.82, 3.12, 26.85], [1.77, 5.83, 26.49], [6.61, 6.23, 26.13], [-1.27, 4.33, 25.72], [1.47, 2.46, 25.77]], "largest_force_eV_per_A": 0.066}, "notes_on_the_results": {"warnings": ["In the slab of GdGaO₃, the elements' potentials have shifted from the bulk's by amounts that differ by 0.30 eV, and their mean places its edges."]}, "run_times": ["structure search with the learned potential PET-MAD and D3 (240 atoms): 567 s on 16 vCPUs (AMD EPYC).", "r²SCAN+rVV10 potentials and edges of a bulk crystal in our DFT code (40 atoms): 13 s on 16 vCPUs (Intel Xeon).", "HSE06 band edges of a bulk crystal in our DFT code, 2 runs (20 to 40 atoms): 21 to 229 s each on 60 vCPUs (AMD EPYC, Intel Xeon).", "r²SCAN+rVV10 potentials and edges of a bulk crystal in our DFT code (20 atoms): 6 s on 16 vCPUs (AMD EPYC).", "r²SCAN+rVV10 relaxation of a slab in our DFT code, 6 runs (140 to 240 atoms): 727 to 4,134 s each on 16 vCPUs (Intel Xeon).", "r²SCAN+rVV10 single point of a slab in our DFT code, 2 runs (240 atoms): 904 to 1,432 s each on 60 vCPUs (Intel Xeon).", "r²SCAN+rVV10 relaxation of a slab in our DFT code, 2 runs (100 atoms): 75 to 144 s each on 16 vCPUs (AMD EPYC, Intel Xeon).", "r²SCAN+rVV10 single point of a slab in our DFT code, 2 runs (100 atoms): 83 to 99 s each on 16 vCPUs (AMD EPYC).", "r²SCAN+rVV10 single point of a slab in our DFT code (140 atoms): 934 s on 16 vCPUs (Intel Xeon)."]}